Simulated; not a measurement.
{"formula": "Y2Pd12Sn7", "space_group": "P-3", "property": "orbital make-up of the electronic states", "method": {"name": "r²SCAN, with Löwdin's projections of the states", "program": "our DFT code", "known_error": "In our tests on 61 crystals, our DFT code and VASP agreed within 0.05 eV on a centre and 1 point on a share nine times in ten, but another choice of orbitals often changes a share by 10 to 60% of itself, and typically moves a centre by 0.1 eV, or by 0.3 for an early metal's d and 0.7 for a metal's p."}, "notes": ["Our DFT code projects the states on free atoms' orbitals, made orthogonal by Löwdin's method, and our own script averages over energy, so counts and shares are approximate.", "A shell's centre is the mean energy of the middle 80% of its filled states, over all its element's atoms, and its marks are the means around their 10% and 90% points. Its count includes its share of the bonds, so a formally empty shell has one too.", "Energies are from the Fermi level, and states are counted down to −12 eV, or −17 for Y 4d, Sn 5s and Sn 5p. A shell may have gaps between its marks, so its centre is a mean and needn't be a level. Weight in a distant band can pull a mark far out, and the centre too.", "Densities of states are of both spins, and are converged to about 5%, except beside narrow peaks and in dips. Those at the Fermi level are averaged over about 0.1 eV, so beside a steep edge they take in its tail.", "The rest of the states lies in shells that aren't named, such as most elements' outer s, or in no orbital, as between the atoms. Most metals' empty p shells aren't projected on, so their neighbours' counts and shares take in part of that weight.", "The d shell of Y is wide enough to take in part of the neighbours' states, so its weight in the filled states and at the Fermi level can be too high.", "These states are calculated without spin–orbit coupling, which would split Sn 5p."], "values": {"filled_shells": {"Y 4d": {"electrons_per_atom": 2.0, "centre_eV": -2.41, "lower_mark_eV": -6.8, "upper_mark_eV": -0.4}, "Pd 4d": {"electrons_per_atom": 9.4, "centre_eV": -3.31, "lower_mark_eV": -4.8, "upper_mark_eV": -1.9}, "Sn 5s": {"electrons_per_atom": 1.4, "centre_eV": -8.16, "lower_mark_eV": -9.5, "upper_mark_eV": -2.4}, "Sn 5p": {"electrons_per_atom": 2.7, "centre_eV": -3.58, "lower_mark_eV": -5.5, "upper_mark_eV": -0.7}}, "states_at_the_fermi_level_per_eV_per_atom": 0.32, "mean_states_per_eV_per_atom_in_ranges_from_the_fermi_level": {"−1.5 to 0 eV": 0.42, "−0.3 to 0 eV": 0.25, "0 to 0.3 eV": 0.45, "0 to 1.5 eV": 0.39}, "shares_at_the_fermi_level_percent": {"Sn 5p": 35, "Pd 4d": 31, "Y 4d": 21, "Sn 5s": 4, "the rest": 9}, "states_at_the_fermi_level_per_eV_per_atom_of_its_element": {"Y 4d": 0.71, "Pd 4d": 0.17, "Sn 5s": 0.036, "Sn 5p": 0.33}}, "structure": {"cell": {"a": 10.865, "c": 3.919}, "sites": [["Y", "2d", "1/3", "2/3", 0.2572], ["Pd", "6g", 0.0681, 0.4442, 0.7465], ["Pd", "6g", 0.1116, 0.2576, 0.2597], ["Sn", "1a", 0, 0, 0], ["Sn", "6g", 0.1166, 0.7075, 0.757]], "relaxed_in": "r²SCAN", "starting_structure": "a guess, made by putting other elements into a known structure and scaling its cell"}, "ground_state": {"method": "r²SCAN", "program": "our DFT code", "energy_above_hull_meV_per_atom": 57, "magnetic_order": "none"}, "notes_on_the_results": {"notes": ["Within 1.5 eV of the Fermi level the density of states, per eV and atom and averaged over about 0.1 eV, is highest (0.62) at −0.65 eV. Within 1.5 eV of the Fermi level it is lowest (0.24) at −0.15 eV."]}, "run_times": {"this_property": ["Our DFT code, r²SCAN single point with density of states (21 atoms, 144 k-points, 833-point k-mesh for the density of states): 2.2 min on 16 vCPUs (Intel Xeon)."]}}